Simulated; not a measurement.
{"material": "P2₁3 CoSi(100) on P-62m CaAgAs(10-10)", "family": "metals on semiconductors and insulators", "design": {"substrate": "CaAgAs", "film": "CoSi", "fit": 1}, "method": "One abrupt interface between two stoichiometric slabs in vacuum, at 0 K, with the film strained to the substrate. Indices are on the axes of each space group's standard setting. Each crystal was relaxed beforehand in r²SCAN+rVV10 in VASP. The learned potential PET-MAD ranked its faces and endings, and with D3 chose the arrangement, and but for magnetic metals and some other magnets set the film's thinning and inner displacements and each slab's far face, which DFT holds as they are. r²SCAN+rVV10 in our DFT code (PAW, 480 eV, dipole correction) relaxed up to 6 Å on each side of the interface, and the same atoms of each slab alone, for up to three pairs of endings. The values are those of the pair with the highest work of separation less the cost of its two cuts, which is the potential's less what the bare slabs gain in DFT. Band edges are those of the unstrained bulk crystals in HSE06, plus any spin–orbit shift, lined up by the atoms' potentials in each slab's middle, and followed to the interface along any field there. The spin–orbit shifts of CaAgAs are HSE06's own, on that build. They're how far the whole zone's edges move, against the mean potential, when the coupling is turned on.", "check_against_measurements": {"summary": "The barriers were compared with published measurements on 249 pairs, whatever face was measured and with a pair's two barriers related by its measured gap, and were 0.45 eV off for electrons and 0.53 for holes (root mean square), with the largest misses on wide gaps. Their differences between two substrates under one metal beat predicting none, though for electrons only narrowly without the gaps of over 5 eV, but those between two metals on one substrate didn't: they were 0.44 eV off against 0.38, though 70% of those measured at 0.2 eV or more had the right sign. The works were compared with those of 62 pairs, mostly from liquid drops on ceramics or glass and then raised by 28% (the median by which the solid metals' calculated surface energies exceed their liquids' measured surface tensions), and were 0.76 J/m² too high on average, most of all on nitrides, SiC and diamond, and their differences were worse than predicting none (1.04 against 0.54 J/m²). The dipole is unchecked. Where two metals' barriers were calculated to differ by 0.65 eV or more, the measured difference was typically a third of that, so a ranking of metals is the calculation's, and may not hold in real contacts. The 25 electron barriers that were calculated at 0.6 eV or less, with 1.5 eV or more for holes, were 0.5 eV too low on average. About a fifth of the library was added after this comparison: most of its magnets, ordered alloys and semimetals, every crystal of over 24 atoms, and those with Pr, Nd or a noble gas. Eleven electron barriers with those metals, seven of them Cr's, were then 0.77 eV off, or 0.43 without Cr on BN, which was 2.2 eV too low. Three more were stopped unfinished.", "properties": {"electron barrier": {"bar": "missed, with an error in a change of substrate of 0.63 eV, against a bar of 0.40 and 1.31 for predicting no change", "least_change_taken_as_resolved": "0.65 eV"}, "hole barrier": {"bar": "missed, with an error in a change of substrate of 0.80 eV, against a bar of 0.40 and 1.71 for predicting no change", "least_change_taken_as_resolved": "0.8 eV"}}, "failed": {"a barrier's change between two metals on one substrate": "an error of 0.44 eV, against a bar of 0.40 and 0.38 for predicting no change", "work of separation": "an error in a change of 1.04 J/m², against a bar of 0.45 and 0.54 for predicting no change"}}, "known_limit": "Against measurements of liquid metals on crystals with a gap, this method's works of separation did worse than predicting no change. They are those of ideal, clean faces, and can be many times the measured ones, above all on diamond, SiC and nitrides.", "warnings": ["Nothing tests how far the two crystals would react in time, or whether this interface could be grown. Other faces, endings or oxygen contents can give very different values."], "caution": "Some of these results are doubtful; see the notes after them.", "substrate": {"formula": "CaAgAs", "space_group": "P-62m", "lattice_lengths_A": [7.18, 7.18, 4.264], "face": "(10-10)", "cells_in_the_ending": 1, "outer_planes_before_relaxing": "Ag, As at 0.5 Å, Ca at 1.0 Å, Ca at 2.1 Å", "on_the_relaxed_bare_face": "each element's outermost atom lies at a depth of 0.0 Å for Ag, 0.3 Å for As and 0.6 Å for Ca", "hse06_gap_eV": 0.06, "r2scan_rvv10_gap_without_spin_orbit_coupling_eV": 0.1, "spin_orbit_coupling_included": true, "bare_ionisation_energy_eV": 3.73, "bare_electron_affinity_eV": 3.67}, "film": {"formula": "CoSi", "space_group": "P2_13", "lattice_lengths_A": [4.376, 4.376, 4.376], "face": "(100)", "cells_in_the_ending": 1, "outer_planes_before_relaxing": "CoSi, CoSi at 0.9 Å, CoSi at 2.2 Å", "on_the_relaxed_bare_face": "each element's outermost atom lies at a depth of 0.0 Å for Si and 0.0 Å for Co", "note": "The lattice lengths are the unstrained crystal's, and the bare levels the strained film's.", "bare_work_function_eV": 4.61}, "fit": "5 cells of CoSi(100) on 3 of CaAgAs(10-10), with [010] along [0001], in 91.9 Å² and 228 atoms; the film is strained by −1.6% and −2.5% in the plane and +1.9% along its normal", "values": {"electron_barrier_eV": 0.12, "hole_barrier_eV": -0.06, "work_of_separation_J_per_m2": 1.98, "shortest_distance_across_A": 2.4, "interface_dipole_eV": 0.82}, "standard_errors": {"electron_barrier_eV": 0.2, "hole_barrier_eV": 0.2, "interface_dipole_eV": 0.2}, "definitions": {"electron_barrier_eV": "The substrate's conduction edge less the Fermi level.", "hole_barrier_eV": "The Fermi level less the substrate's valence edge.", "work_of_separation_J_per_m2": "The energy to part the interface into two relaxed slabs, with the film still strained.", "shortest_distance_across_A": "The shortest distance between an atom of the substrate and one of the film.", "interface_dipole_eV": "How far joining raises the film's levels against the substrate's, from where a common vacuum level puts them.", "standard_errors": "Rough allowances for tied endings, a field in a slab, charge in r²SCAN's bands or a semimetal's gap on the k-mesh. They aren't statistical, and leave out the method's own error."}, "search": ["the learned potential PET-MAD, with D3's dispersion, relaxed 48 placings of 3 pairs of endings, and has a work of separation of 2.17 J/m² for this one", "CaAgAs ends, before relaxing and in one cell of its face, in Ag, As at 0.5 Å, Ca at 1.0 Å, Ca at 2.1 Å", "CoSi ends, before relaxing and in one cell of its face, in CoSi, CoSi at 0.9 Å, CoSi at 2.2 Å", "CoSi is chiral, and the search may have laid it in either hand"], "other_endings": ["in the same DFT with CaAgAs ending in CaAgAs, Ag at 1.6 Å, As at 2.1 Å, Ca at 2.6 Å, which ranks 0.13 J/m² behind: electron barrier 0.18 eV, hole barrier −0.12 eV, dipole +1.15 eV and work of separation 1.84 J/m², with a bare ionisation energy of 3.34 eV for CaAgAs and Co–As nearest across (its joined cell's furthest atom, of Ag, moved 0.35 Å; less sure, for charge in r²SCAN's own bands and a negative barrier)", "in the same DFT with CaAgAs ending in Ca, As at 0.5 Å, Ag at 1.0 Å, CaAgAs at 2.6 Å, which ranks 0.33 J/m² behind: electron barrier 0.27 eV, hole barrier −0.21 eV, dipole +1.80 eV and work of separation 1.64 J/m², with a bare ionisation energy of 2.61 eV for CaAgAs and Co–As nearest across (its joined cell's furthest atom, of Ag, moved 1.50 Å; less sure, for charge in r²SCAN's own bands, a negative barrier, a rearranged joined cell and the start of a reaction or of mixing)"], "bonding": "shortest distance across 2.40 Å (Co–As, the film's atom first); contacts within 1.17 times their covalent radii and 0.7 Å of both atoms' shortest: Co–As 3.3 per nm² at 2.40–2.60 Å, Co–Ag 6.5 per nm² at 2.49–3.04 Å, Si–Ag 5.4 per nm² at 2.52–2.82 Å, Si–As 2.2 per nm² at 2.53–2.54 Å, Co–Ca 4.4 per nm² at 2.94–3.29 Å, Si–Ca 4.4 per nm² at 2.96–3.27 Å", "structure": {"cell_A": [[4.264, 0.0, 0.0], [0.0, 21.541, 0.0], [0.0, 0.0, 50.4]], "symbols": "Ca Ag As Ag As Ca Ca As Ag Ca Ag As Ag As Ca Ca As Ag Ca Ag As Ag As Ca Ca As Ag Ca Ag As Ag As Ca Ca As Ag Ca Ag As Ag As Ca Ca As Ag Ca Ag As Ag As Ca Ca As Ag Ca Ag As Ag As Ca Ca As Ag Ca Ag As Ag As Ca Ca As Ag Ca Ag As Ag As Ca Ca As Ag Ca Ag As Ag As Ca Ca As Ag Ca Ag As Ag As Ca Ca As Ag Ca Ag As Ag As Ca Ca As Ag Co Si Si Co Co Si Si Co Co Si Si Co Co Si Si Co Co Si Si Co Co Si Si Co Co Si Si Co Co Si Si Co Co Si Si Co Co Si Si Co Co Si Si Co Co Si Si Co Co Si Si Co Co Si Si Co Co Si Si Co Co Si Si Co Co Si Si Co Co Si Si Co Co Si Si Co Co Si Si Co Co Si Si Co Co Si Si Co Co Si Si Co Co Si Si Co Co Si Si Co Co Si Si Co Co Si Si Co Co Si Si Co Co Si Si Co Co Si Si Co", "substrate_atoms": 108, "positions_from_the_learned_potential_A": [[4.26, 2.9, 6.91], [2.13, 5.59, 7.08], [0.0, 7.19, 6.82], [2.13, 0.9, 8.37], [2.13, 3.57, 8.83], [4.26, 5.73, 9.43], [4.26, 2.07, 10.47], [2.13, 7.18, 10.99], [2.13, 4.49, 11.48], [0.0, 6.56, 13.03], [2.13, 1.8, 13.03], [0.0, 3.59, 13.03], [2.13, 4.49, 14.58], [2.13, 0.0, 15.1], [0.0, 2.1, 15.6], [0.0, 5.69, 16.68], [2.13, 3.59, 17.18], [2.13, 0.9, 17.7], [0.0, 2.97, 19.25], [2.13, 5.39, 19.25], [0.0, 7.18, 19.25], [2.13, 0.9, 20.8], [2.13, 3.59, 21.32], [0.0, 5.69, 21.82], [0.0, 2.1, 22.89], [2.13, 7.18, 23.39], [2.13, 4.49, 23.92], [4.25, 6.64, 25.43], [2.13, 1.83, 25.39], [0.0, 3.65, 25.39], [2.12, 4.48, 26.88], [2.12, 21.51, 27.35], [0.0, 2.13, 27.88], [4.2, 5.46, 28.86], [2.14, 3.59, 29.44], [2.11, 1.01, 29.62], [4.26, 10.08, 6.91], [2.13, 12.77, 7.08], [0.0, 14.37, 6.82], [2.13, 8.08, 8.37], [2.13, 10.75, 8.83], [4.26, 12.91, 9.43], [4.26, 9.25, 10.47], [2.13, 14.36, 10.99], [2.13, 11.67, 11.48], [0.0, 13.74, 13.03], [2.13, 8.98, 13.03], [0.0, 10.77, 13.03], [2.13, 11.67, 14.58], [2.13, 7.18, 15.1], [0.0, 9.28, 15.6], [0.0, 12.88, 16.68], [2.13, 10.77, 17.18], [2.13, 8.08, 17.7], [0.0, 10.15, 19.25], [2.13, 12.57, 19.25], [0.0, 14.36, 19.25], [2.13, 8.08, 20.8], [2.13, 10.77, 21.32], [0.0, 12.88, 21.82], [0.0, 9.28, 22.89], [2.13, 14.36, 23.39], [2.13, 11.67, 23.92], [0.01, 13.75, 25.47], [2.14, 9.04, 25.5], [0.01, 10.76, 25.55], [2.16, 11.63, 27.03], [2.09, 7.18, 27.49], [4.24, 9.21, 28.3], [0.1, 12.83, 29.14], [2.25, 10.85, 29.89], [1.86, 7.34, 30.06], [4.26, 17.26, 6.91], [2.13, 19.95, 7.08], [0.0, 0.01, 6.82], [2.13, 15.26, 8.37], [2.13, 17.93, 8.83], [4.26, 20.09, 9.43], [4.26, 16.43, 10.47], [2.13, 21.54, 10.99], [2.13, 18.85, 11.48], [0.0, 20.92, 13.03], [2.13, 16.16, 13.03], [0.0, 17.95, 13.03], [2.13, 18.85, 14.58], [2.13, 14.36, 15.1], [0.0, 16.47, 15.6], [0.0, 20.06, 16.68], [2.13, 17.95, 17.18], [2.13, 15.26, 17.7], [0.0, 17.33, 19.25], [2.13, 19.75, 19.25], [0.0, 21.54, 19.25], [2.13, 15.26, 20.8], [2.13, 17.95, 21.32], [0.0, 20.06, 21.82], [0.0, 16.47, 22.89], [2.13, 21.54, 23.39], [2.13, 18.85, 23.92], [4.26, 20.89, 25.43], [2.13, 16.16, 25.46], [0.01, 17.92, 25.44], [2.16, 18.88, 26.94], [2.15, 14.34, 27.52], [4.23, 16.51, 28.03], [4.18, 20.18, 29.42], [2.03, 18.01, 29.48], [2.13, 15.32, 30.0], [3.8, 6.76, 43.5], [1.67, 7.57, 43.58], [3.75, 8.91, 42.91], [1.65, 5.45, 42.66], [0.77, 7.65, 41.37], [2.94, 6.79, 41.39], [0.8, 5.45, 40.56], [2.89, 8.89, 40.47], [3.78, 6.74, 39.2], [1.6, 7.6, 39.16], [3.73, 8.93, 38.34], [1.64, 5.5, 38.29], [0.76, 7.65, 36.99], [2.94, 6.78, 36.94], [0.8, 5.46, 36.1], [2.9, 8.89, 36.06], [3.79, 6.75, 34.77], [1.61, 7.62, 34.69], [3.74, 8.95, 33.88], [1.65, 5.53, 33.82], [0.76, 7.68, 32.53], [2.93, 6.82, 32.36], [0.67, 5.45, 31.72], [2.92, 9.07, 31.64], [3.8, 11.07, 43.5], [1.67, 11.88, 43.58], [3.75, 13.21, 42.91], [1.65, 9.76, 42.66], [0.77, 11.96, 41.37], [2.94, 11.09, 41.39], [0.8, 9.76, 40.56], [2.89, 13.2, 40.47], [3.78, 11.05, 39.2], [1.6, 11.91, 39.16], [3.73, 13.24, 38.34], [1.64, 9.8, 38.29], [0.76, 11.96, 36.99], [2.94, 11.09, 36.94], [0.81, 9.75, 36.12], [2.89, 13.21, 36.09], [3.78, 11.04, 34.82], [1.61, 11.92, 34.76], [3.71, 13.25, 33.92], [1.65, 9.82, 33.88], [0.75, 11.97, 32.67], [2.96, 11.13, 32.53], [0.76, 9.84, 31.67], [2.82, 13.17, 31.64], [3.8, 15.37, 43.5], [1.67, 16.19, 43.58], [3.75, 17.52, 42.91], [1.65, 14.07, 42.66], [0.77, 16.27, 41.37], [2.94, 15.4, 41.39], [0.8, 14.07, 40.56], [2.89, 17.5, 40.47], [3.78, 15.36, 39.2], [1.6, 16.22, 39.16], [3.73, 17.55, 38.34], [1.64, 14.11, 38.29], [0.76, 16.27, 36.99], [2.94, 15.4, 36.94], [0.81, 14.07, 36.14], [2.9, 17.51, 36.08], [3.78, 15.35, 34.82], [1.61, 16.22, 34.75], [3.75, 17.55, 33.9], [1.64, 14.12, 33.9], [0.77, 16.22, 32.64], [2.95, 15.36, 32.47], [0.69, 14.06, 31.75], [2.92, 17.49, 31.68], [3.8, 19.68, 43.5], [1.67, 20.5, 43.58], [3.75, 0.29, 42.91], [1.65, 18.37, 42.66], [0.77, 20.57, 41.37], [2.94, 19.71, 41.39], [0.8, 18.38, 40.56], [2.89, 0.27, 40.47], [3.78, 19.66, 39.2], [1.6, 20.53, 39.16], [3.73, 0.31, 38.34], [1.64, 18.42, 38.29], [0.76, 20.58, 36.99], [2.94, 19.7, 36.94], [0.82, 18.37, 36.13], [2.89, 0.28, 36.08], [3.79, 19.64, 34.81], [1.62, 20.52, 34.73], [3.74, 0.31, 33.93], [1.67, 18.4, 33.89], [0.76, 20.49, 32.63], [2.93, 19.65, 32.41], [0.77, 18.32, 31.69], [2.88, 0.25, 31.86], [3.8, 2.45, 43.5], [1.67, 3.26, 43.58], [3.75, 4.6, 42.91], [1.65, 1.14, 42.66], [0.77, 3.34, 41.37], [2.94, 2.48, 41.39], [0.8, 1.14, 40.56], [2.89, 4.58, 40.47], [3.78, 2.43, 39.2], [1.6, 3.29, 39.16], [3.73, 4.62, 38.34], [1.64, 1.19, 38.29], [0.76, 3.34, 36.99], [2.94, 2.47, 36.94], [0.81, 1.15, 36.12], [2.89, 4.6, 36.06], [3.78, 2.44, 34.81], [1.61, 3.31, 34.71], [3.7, 4.63, 33.86], [1.64, 1.19, 33.9], [0.74, 3.32, 32.63], [2.92, 2.47, 32.37], [0.71, 1.09, 31.73], [2.78, 4.62, 31.58]], "relaxed_positions_A": [[4.26, 2.9, 6.91], [2.13, 5.59, 7.08], [0.0, 7.19, 6.82], [2.13, 0.9, 8.37], [2.13, 3.57, 8.83], [4.26, 5.73, 9.43], [4.26, 2.07, 10.47], [2.13, 7.18, 10.99], [2.13, 4.49, 11.48], [0.0, 6.56, 13.03], [2.13, 1.8, 13.03], [0.0, 3.59, 13.03], [2.13, 4.49, 14.58], [2.13, 0.0, 15.1], [0.0, 2.1, 15.6], [0.0, 5.69, 16.68], [2.13, 3.59, 17.18], [2.13, 0.9, 17.7], [0.0, 2.97, 19.25], [2.13, 5.39, 19.25], [0.0, 7.18, 19.25], [2.13, 0.9, 20.8], [2.13, 3.59, 21.32], [0.0, 5.69, 21.82], [0.0, 2.1, 22.89], [2.13, 7.18, 23.39], [2.13, 4.49, 23.92], [4.24, 6.62, 25.44], [2.12, 1.81, 25.39], [-0.01, 3.65, 25.38], [2.1, 4.5, 26.88], [2.11, 21.5, 27.36], [-0.03, 2.14, 27.89], [4.19, 5.47, 28.89], [2.12, 3.59, 29.43], [2.05, 1.0, 29.64], [4.26, 10.08, 6.91], [2.13, 12.77, 7.08], [0.0, 14.37, 6.82], [2.13, 8.08, 8.37], [2.13, 10.75, 8.83], [4.26, 12.91, 9.43], [4.26, 9.25, 10.47], [2.13, 14.36, 10.99], [2.13, 11.67, 11.48], [0.0, 13.74, 13.03], [2.13, 8.98, 13.03], [0.0, 10.77, 13.03], [2.13, 11.67, 14.58], [2.13, 7.18, 15.1], [0.0, 9.28, 15.6], [0.0, 12.88, 16.68], [2.13, 10.77, 17.18], [2.13, 8.08, 17.7], [0.0, 10.15, 19.25], [2.13, 12.57, 19.25], [0.0, 14.36, 19.25], [2.13, 8.08, 20.8], [2.13, 10.77, 21.32], [0.0, 12.88, 21.82], [0.0, 9.28, 22.89], [2.13, 14.36, 23.39], [2.13, 11.67, 23.92], [0.0, 13.74, 25.49], [2.12, 9.03, 25.5], [0.0, 10.76, 25.57], [2.15, 11.67, 27.04], [2.08, 7.2, 27.51], [4.22, 9.21, 28.35], [0.09, 12.83, 29.17], [2.22, 10.87, 29.93], [1.92, 7.31, 30.08], [4.26, 17.26, 6.91], [2.13, 19.95, 7.08], [0.0, 0.01, 6.82], [2.13, 15.26, 8.37], [2.13, 17.93, 8.83], [4.26, 20.09, 9.43], [4.26, 16.43, 10.47], [2.13, 21.54, 10.99], [2.13, 18.85, 11.48], [0.0, 20.92, 13.03], [2.13, 16.16, 13.03], [0.0, 17.95, 13.03], [2.13, 18.85, 14.58], [2.13, 14.36, 15.1], [0.0, 16.47, 15.6], [0.0, 20.06, 16.68], [2.13, 17.95, 17.18], [2.13, 15.26, 17.7], [0.0, 17.33, 19.25], [2.13, 19.75, 19.25], [0.0, 21.54, 19.25], [2.13, 15.26, 20.8], [2.13, 17.95, 21.32], [0.0, 20.06, 21.82], [0.0, 16.47, 22.89], [2.13, 21.54, 23.39], [2.13, 18.85, 23.92], [4.26, 20.87, 25.44], [2.13, 16.15, 25.47], [0.01, 17.91, 25.45], [2.16, 18.88, 26.96], [2.13, 14.37, 27.57], [4.22, 16.55, 28.05], [4.15, 20.22, 29.5], [2.04, 18.0, 29.51], [2.13, 15.34, 30.04], [3.82, 6.74, 43.57], [1.69, 7.56, 43.64], [3.77, 8.89, 42.97], [1.67, 5.44, 42.72], [0.79, 7.64, 41.44], [2.96, 6.77, 41.45], [0.82, 5.44, 40.62], [2.91, 8.87, 40.54], [3.8, 6.73, 39.27], [1.62, 7.59, 39.23], [3.76, 8.92, 38.41], [1.67, 5.48, 38.36], [0.79, 7.64, 37.06], [2.96, 6.77, 37.0], [0.82, 5.44, 36.16], [2.92, 8.88, 36.11], [3.81, 6.74, 34.8], [1.63, 7.6, 34.73], [3.75, 8.94, 33.91], [1.66, 5.5, 33.84], [0.77, 7.67, 32.55], [2.94, 6.82, 32.39], [0.67, 5.42, 31.76], [2.91, 9.07, 31.67], [3.82, 11.05, 43.57], [1.69, 11.87, 43.64], [3.77, 13.2, 42.97], [1.67, 9.74, 42.72], [0.79, 11.94, 41.44], [2.96, 11.08, 41.45], [0.82, 9.75, 40.62], [2.91, 13.18, 40.54], [3.8, 11.03, 39.27], [1.62, 11.9, 39.23], [3.76, 13.23, 38.41], [1.67, 9.79, 38.36], [0.79, 11.95, 37.06], [2.96, 11.07, 37.0], [0.83, 9.74, 36.18], [2.92, 13.2, 36.14], [3.8, 11.03, 34.85], [1.63, 11.9, 34.8], [3.74, 13.24, 33.98], [1.66, 9.8, 33.89], [0.76, 11.97, 32.69], [2.97, 11.13, 32.55], [0.75, 9.84, 31.7], [2.82, 13.2, 31.66], [3.82, 15.36, 43.57], [1.69, 16.18, 43.64], [3.77, 17.51, 42.97], [1.67, 14.05, 42.72], [0.79, 16.25, 41.44], [2.96, 15.39, 41.45], [0.82, 14.05, 40.62], [2.91, 17.49, 40.54], [3.8, 15.34, 39.27], [1.62, 16.21, 39.23], [3.76, 17.53, 38.41], [1.67, 14.1, 38.36], [0.79, 16.26, 37.06], [2.96, 15.38, 37.0], [0.82, 14.06, 36.19], [2.92, 17.5, 36.13], [3.8, 15.34, 34.85], [1.63, 16.21, 34.79], [3.76, 17.54, 33.93], [1.66, 14.1, 33.92], [0.79, 16.21, 32.63], [2.96, 15.38, 32.53], [0.69, 14.06, 31.8], [2.91, 17.49, 31.69], [3.82, 19.67, 43.57], [1.69, 20.48, 43.64], [3.77, 0.28, 42.97], [1.67, 18.36, 42.72], [0.79, 20.56, 41.44], [2.96, 19.7, 41.45], [0.82, 18.36, 40.62], [2.91, 0.26, 40.54], [3.8, 19.65, 39.27], [1.62, 20.51, 39.23], [3.76, 0.3, 38.41], [1.67, 18.41, 38.36], [0.79, 20.56, 37.06], [2.96, 19.69, 37.0], [0.83, 18.36, 36.19], [2.92, 0.27, 36.13], [3.81, 19.63, 34.84], [1.64, 20.51, 34.78], [3.75, 0.31, 33.96], [1.67, 18.38, 33.9], [0.78, 20.49, 32.65], [2.96, 19.66, 32.49], [0.78, 18.31, 31.7], [2.88, 0.25, 31.86], [3.82, 2.44, 43.57], [1.69, 3.25, 43.64], [3.77, 4.58, 42.97], [1.67, 1.13, 42.72], [0.79, 3.33, 41.44], [2.96, 2.46, 41.45], [0.82, 1.13, 40.62], [2.91, 4.57, 40.54], [3.8, 2.42, 39.27], [1.62, 3.28, 39.23], [3.76, 4.61, 38.41], [1.67, 1.18, 38.36], [0.79, 3.33, 37.06], [2.96, 2.46, 37.0], [0.83, 1.13, 36.19], [2.91, 4.59, 36.12], [3.8, 2.42, 34.84], [1.63, 3.29, 34.78], [3.72, 4.62, 33.92], [1.64, 1.17, 33.94], [0.76, 3.3, 32.68], [2.93, 2.46, 32.4], [0.72, 1.08, 31.77], [2.77, 4.61, 31.61]], "largest_force_eV_per_A": 0.014}, "notes_on_the_results": {"warnings": ["The Fermi level has reached r²SCAN's own valence band, whose carriers hold it back, so the barriers are less sure. The edges are read just behind the relaxed atoms.", "A negative barrier's size isn't reliable, since the edges were corrected after the charge had settled, and the k-mesh misses the band's extremum. It means that there is little or no barrier, and that the other is about the gap.", "The crystals have begun to react or mix, and the values include that. These atoms have lost at least half of their shortest bonds to their own crystal, and are bonded to the other: 1 Ag of CaAgAs (from As to Co).", "The comparison with measurements had no search of the whole zone, and took every spin–orbit shift from r²SCAN, so it doesn't test how the edges of CaAgAs are found here."]}, "run_times": ["structure search with the learned potential PET-MAD and D3 (228 atoms): 482 s on 16 vCPUs (AMD EPYC).", "r²SCAN+rVV10 potentials and edges of a bulk crystal in our DFT code (9 atoms): 6 s on 16 vCPUs (AMD EPYC).", "HSE06 band edges of a bulk crystal in our DFT code (9 atoms): 12 s on 16 vCPUs (AMD EPYC).", "r²SCAN+rVV10 relaxation of a slab in our DFT code, 7 runs (108 to 228 atoms): 134 to 2,258 s each on 16 vCPUs (AMD EPYC, Intel Xeon).", "r²SCAN+rVV10 single point of a slab in our DFT code, 3 runs (228 atoms): 590 to 673 s each on 60 vCPUs (AMD EPYC).", "r²SCAN+rVV10 single point of a slab in our DFT code, 4 runs (108 to 120 atoms): 97 to 462 s each on 16 vCPUs (AMD EPYC, Intel Xeon).", "HSE06 band edges of CaAgAs, at listed points and over the zone, in our DFT code (9 atoms): 65 s on 16 vCPUs (Intel Xeon).", "HSE06 band edges of CaAgAs over the zone, without and with spin–orbit coupling, each started from r²SCAN, in our DFT code (9 atoms): 1,268 s on 16 vCPUs (Intel Xeon)."]}